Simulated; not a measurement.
{"formula": "Zr2WPt", "space_group": "P4/mmm", "property": "Bader charges", "method": {"name": "r²SCAN, with Bader's analysis of the density", "program": "our DFT code", "known_error": "In our tests on over 100 crystals, our DFT code's and VASP's mean charges of an element differed by 0.01 e in the median, and by about 0.3 e at most, in perchlorates, where our DFT code's match a calculation with all the electrons."}, "notes": ["A Bader charge is not an oxidation state: in a salt it's usually smaller, and in an alloy it also counts how the atoms share the space.", "Our own script averages the atoms' charges, and gives any maximum of the density on a bond between two like atoms of a non-metal or metalloid to those atoms.", "Electrons between the atoms, as in an electride, count as an atom's unless the density has a maximum there.", "The values leave out spin–orbit coupling."], "values": {"mean_charges_e": {"Zr": 1.43, "W": -1.21, "Pt": -1.65}, "mean_basin_volumes_Å3": {"Zr": 13.7, "W": 22.9, "Pt": 24.0}}, "structure": {"cell": {"a": 3.364, "c": 6.561}, "sites": [["Zr", "2g", 0, 0, 0.2457], ["W", "1c", 0.5, 0.5, 0], ["Pt", "1d", 0.5, 0.5, 0.5]], "relaxed_in": "r²SCAN", "starting_structure": "a guess, made by putting other elements into a known structure and scaling its cell"}, "ground_state": {"method": "r²SCAN", "program": "our DFT code", "energy_above_hull_meV_per_atom": 149, "magnetic_order": "none"}, "run_times": {"this_property": ["Our DFT code, r²SCAN single point with Bader charges (4 atoms, 2,744 k-points): 22 s on 4 vCPUs (AMD EPYC)."]}}